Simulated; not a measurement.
{"property": "the segregation of a surface solute to a step, and its effect on the step's energy", "crystal": "fcc Rh", "terrace": "(111)", "step": "the B step (close-packed, with a triangular microfacet)", "guest": "Co", "series": ["Solutes at the B step (close-packed, with a triangular microfacet) on Rh(111), by the guest", "Co as a solute at steps, by the surface and its step"], "method": "Plane-wave PAW DFT in VASP 6.6.1, in PBEsol, RPBE and LDA, with the datasets Co and Rh (made for PBE), a cutoff of 400 eV and 0.3 eV of first-order Methfessel–Paxton smearing, from which the energies are extrapolated to none. PBEsol relaxed the atoms, keeping their symmetry, until no force passed 0.019 eV/Å, with rough real-space projectors and 8 k-points in the whole zone. Each method's energy is a single point on that structure, stretched to the method's own bulk lattice, on 18 k-points in PBEsol and as dense a mesh in the others. The guest began with 2 μB (shared over all its dataset's valence electrons) in every run, with collinear spins, from a density without spin. The guest's moment is that within its PAW sphere. Rh is nearly magnetic, so the LDA takes the place of r²SCAN+rVV10, which in a test with Co in Rh gave the whole slab a spin-density wave. There is no spin–orbit, zero-point or thermal term. No reconstruction was tried, though some real faces and edges have one. The slab is a (332) vicinal face of 81 atoms, about 5 layers thick with its lowest 39 atoms held, whose terraces are 12.3 Å wide. It has one guest in each 8.0 Å along the steps. All sites share that cell and k-mesh, and the single points have a dipole correction.", "definitions": "The guest took the place of one Rh atom in the top layer: in the terrace's middle, in the step's edge, or in its foot, which is the lower terrace's first bare row. It was also added against the step, where the next row would begin, and in each sort of hollow in the terrace's middle. Those slabs have one more Rh atom, which is counted at the bulk metal's energy, as if it came from a kink. Deeper sites, kinks and pairs of guests weren't tried, and any of them may lie lower. The binding is the lowest energy in the terrace's middle less the lowest at the step, so a positive one means that the guest gathers at steps. The ratio of occupancies is the Boltzmann factor of that alone, for dilute guests in equilibrium. The change in the step's energy is for moving one guest from the terraces to each 8.0 Å of step. Distances are PBEsol's, with the edge and the terrace's plane taken at the unrelaxed sites, and neighbours' coordinates are along the step, across it towards the lower terrace, and up from the terrace. A change in the work function is from the clean slab's, is converged only to about 0.04 eV, and is left out where a run's density hadn't settled enough for that.", "known_errors": "This method missed our check against 30 observations of whether a guest gathers at steps, which asked it to beat always guessing steps. The sign of r²SCAN+rVV10's binding was right in 27 of the 29 that it was run on, and PBEsol's and RPBE's in 28 of 30, exactly as many as by that guess. Every wrong sign was that of a binding within about 0.06 eV of zero, and r²SCAN+rVV10's for Fe in Pt compared unlike magnetic states. The test is weak: only two of the observed guests stay on terraces, several were seen as rows and not as single atoms, and it doesn't test the binding's size. Those counts are for our usual k-mesh. On a denser one, r²SCAN+rVV10's binding of S on Cu(100) goes from just under zero to 0.02 eV, which makes that sign wrong too. The cell's size is the largest numerical error that we found. In PBEsol tests of guests on Cu, Mo and Ru, terraces about 1.5 times as wide moved the binding by 0.01 to 0.12 eV, which is 5 to 40% of those over 0.1 eV. From five to seven layers, that of Cu in Mo ranged from 0.30 to 0.35 eV. From five to eight, that of In in Cu fell from 0.13 to 0.09 eV, though on a denser k-mesh only from 0.11 to 0.10. Denser meshes moved four guests' bindings by at most 0.02 eV (17%), but that of S on a thinner slab of Cu(100) from 0.03 to 0.06 eV. For 40 guests on Cu and Ag that we chose for their sensitivity to the mesh, one 1.4 times as dense each way as our usual one moved the bindings by a median of 0.03 eV and by at most 0.05 eV, and those over 0.1 eV by 4 to 30%. On Al, a mesh 1.7 times as dense each way as our usual one moved them by up to 0.05 eV, which took that of Ag from 0.25 to 0.20 eV (20%). Relaxing in each method moved those of In and O on Cu, which have no spin, by under 0.01 eV (5%). In r²SCAN+rVV10 it lowered that of Mo in Cu, whose moment differs between methods, by 0.03 eV (19%). Randomly moved starts found no lower site in four cases.", "binding_to_the_step_eV": {"PBEsol": 0.14, "RPBE": 0.1, "LDA": 0.14}, "agreement": "The methods agree on its sign, and their range is 27% of their mean.", "energies_relative_to_that_in_the_terrace_eV": {"in the edge": {"PBEsol": -0.14, "RPBE": -0.1, "LDA": -0.14}, "in the foot": {"PBEsol": 0.06, "RPBE": 0.03, "LDA": 0.05}, "added against the step": {"PBEsol": 0.33, "RPBE": 0.31, "LDA": 0.36}, "added on the terrace": {"PBEsol": 1.1, "RPBE": 0.91, "LDA": 1.18}}, "lowest_at_the_step": {"PBEsol": "in the edge", "RPBE": "in the edge", "LDA": "in the edge"}, "check_of_the_k_mesh": "On the relaxations' mesh, which is about 1.5 times as coarse each way, PBEsol's binding changes by +3 meV (2%), and its energies relative to the terrace by up to 12 meV. The values' own mesh usually errs by much less.", "log10_of_the_ratio_of_the_best_step_site's_occupancy_to_the_best_terrace_site's": {"25 °C": {"PBEsol": 2.3, "RPBE": 1.7, "LDA": 2.3}, "200 °C": {"PBEsol": 1.5, "RPBE": 1.1, "LDA": 1.5}, "400 °C": {"PBEsol": 1.0, "RPBE": 0.8, "LDA": 1.0}}, "change_in_the_step's_energy_at_this_coverage_meV_per_ang": {"PBEsol": -17, "RPBE": -13, "LDA": -17}, "clean_step_energy_from_thicker_slabs_meV_per_ang": {"PBEsol": 195, "RPBE": 148, "LDA": 209}, "sites": [{"site": 1, "place": "in the terrace", "nearest_atoms": "3 Rh beneath the surface at 2.55 to 2.56 Å and 6 Rh of the terrace at 2.62 to 2.65 Å", "above_the_terrace's_plane_ang": -0.14, "energy_relative_to_that_in_the_terrace_eV": {"PBEsol": 0.0, "RPBE": 0.0, "LDA": 0.0}, "change_in_the_work_function_eV": {"PBEsol": -0.02}, "moment_muB": {"PBEsol": 1.7, "RPBE": 1.9, "LDA": 1.5}, "neighbours_from_the_guest_ang": ["Rh 1.32 0.76 -2.04", "Rh -1.32 0.76 -2.04", "Rh 0.00 -1.53 -2.05", "Rh 1.32 -2.26 0.09", "Rh -1.32 -2.26 0.09", "Rh 1.32 2.30 0.07", "Rh 2.65 0.00 0.08", "Rh -2.65 0.00 0.08", "Rh -1.32 2.30 0.07"]}, {"site": 2, "place": "in the edge", "nearest_atoms": "1 Rh beneath the surface at 2.45 Å, 2 Rh of the foot at 2.53 Å, 2 Rh of the terrace at 2.54 Å and 2 Rh of the edge at 2.66 Å", "beyond_the_edge_ang": -0.17, "above_the_edge_ang": -0.2, "energy_relative_to_that_in_the_terrace_eV": {"PBEsol": -0.14, "RPBE": -0.1, "LDA": -0.14}, "moment_muB": {"PBEsol": 1.9, "RPBE": 2.0, "LDA": 1.6}, "neighbours_from_the_guest_ang": ["Rh 0.00 -1.39 -2.01", "Rh -1.32 0.96 -1.93", "Rh 1.32 0.96 -1.93", "Rh -1.32 -2.17 0.12", "Rh 1.32 -2.17 0.12", "Rh 2.66 0.05 0.09", "Rh -2.66 0.05 0.09"]}, {"site": 3, "place": "in the foot", "nearest_atoms": "2 Rh of the edge at 2.56 Å, 5 Rh beneath the surface at 2.62 to 2.68 Å, 2 Rh of the terrace at 2.62 Å and 2 Rh of the foot at 2.66 Å", "beyond_the_edge_ang": 0.79, "above_the_edge_ang": -2.19, "energy_relative_to_that_in_the_terrace_eV": {"PBEsol": 0.06, "RPBE": 0.03, "LDA": 0.05}, "change_in_the_work_function_eV": {"PBEsol": -0.01}, "moment_muB": {"PBEsol": 1.7, "RPBE": 1.9, "LDA": 1.3}, "neighbours_from_the_guest_ang": ["Rh 1.30 -0.87 2.04", "Rh -1.30 -0.87 2.04", "Rh 1.31 2.27 -0.03", "Rh -1.31 2.27 -0.03", "Rh 1.33 0.71 -2.15", "Rh -1.33 0.71 -2.15", "Rh 2.66 0.01 0.03", "Rh -2.66 0.01 0.03", "Rh 0.00 -1.57 -2.15", "Rh 1.32 -2.33 -0.02", "Rh -1.32 -2.33 -0.02"]}, {"site": 4, "place": "added against the step", "nearest_atoms": "1 Rh of the foot at 2.40 Å, 2 Rh of the terrace at 2.50 Å and 2 Rh of the edge at 2.54 Å", "beyond_the_edge_ang": 2.12, "above_the_edge_ang": -0.27, "energy_relative_to_that_in_the_terrace_eV": {"PBEsol": 0.33, "RPBE": 0.31, "LDA": 0.36}, "change_in_the_work_function_eV": {"PBEsol": -0.08}, "moment_muB": {"PBEsol": 2.0, "RPBE": 2.1, "LDA": 1.8}, "neighbours_from_the_guest_ang": ["Rh 0.00 -1.38 -1.96", "Rh -1.34 0.95 -1.88", "Rh 1.34 0.95 -1.88", "Rh -1.33 -2.15 0.16", "Rh 1.33 -2.15 0.16"]}, {"site": 5, "place": "added on the terrace, in an hcp hollow", "nearest_atoms": "3 Rh of the terrace at 2.32 Å", "above_the_terrace's_plane_ang": 1.63, "energy_relative_to_that_in_the_terrace_eV": {"PBEsol": 1.1, "RPBE": 0.91, "LDA": 1.18}, "change_in_the_work_function_eV": {"PBEsol": -0.37}, "moment_muB": {"PBEsol": 2.0, "RPBE": 2.1, "LDA": 1.9}, "neighbours_from_the_guest_ang": ["Rh -1.42 -0.82 -1.64", "Rh 1.42 -0.82 -1.64", "Rh 0.00 1.64 -1.65"]}, {"site": 6, "place": "added on the terrace, in an fcc hollow", "nearest_atoms": "3 Rh of the terrace at 2.33 Å", "above_the_terrace's_plane_ang": 1.66, "energy_above_this_place's_lowest_in_the_relaxations_eV": {"PBEsol": 0.1}, "moment_muB": {"PBEsol": 2.0}}], "clean_slab_in_PBEsol": {"work_function_eV": 5.08, "atom_of_the_terrace": {"neighbours_within_3.2_ang": 9, "filled_d_states'_centre_relative_to_the_Fermi_level_eV": -2.54}, "atom_of_the_foot": {"neighbours_within_3.2_ang": 11, "filled_d_states'_centre_relative_to_the_Fermi_level_eV": -2.91}, "atom_of_the_edge": {"neighbours_within_3.2_ang": 7, "filled_d_states'_centre_relative_to_the_Fermi_level_eV": -2.35}}, "bulk_lattices_ang": {"PBEsol": {"a": 3.774}, "RPBE": {"a": 3.848}, "LDA": {"a": 3.754}}, "run_times": ["PBEsol fit of a bulk lattice, in VASP (1 atoms): 28 s on 16 vCPUs (Intel Xeon).", "RPBE fit of a bulk lattice, in VASP (1 atoms): 28 s on 16 vCPUs (AMD EPYC).", "LDA fit of a bulk lattice, in VASP (1 atoms): 46 s on 16 vCPUs (AMD EPYC).", "PBEsol relaxation of a slab, in VASP (27 atoms): 753 s on 16 vCPUs (AMD EPYC).", "PBEsol relaxation of a slab, in VASP, 6 runs (81 to 82 atoms): 1,270 to 2,704 s each on 32 vCPUs (AMD EPYC, Intel Xeon).", "PBEsol single point of a slab, in VASP, 7 runs (81 to 82 atoms): 611 to 3,126 s each on 32 vCPUs (AMD EPYC, Intel Xeon).", "RPBE single point of a slab, in VASP, 5 runs (81 to 82 atoms): 2,456 to 5,136 s each on 32 vCPUs (AMD EPYC, Intel Xeon).", "LDA single point of a slab, in VASP, 5 runs (81 to 82 atoms): 1,324 to 2,918 s each on 32 vCPUs (AMD EPYC)."]}